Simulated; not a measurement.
{"title": "Ordered monolayers of R–PO(OH)₂ (R = octadecyl) on bare Cu₂O(111)", "method": "Plane-wave PAW DFT in VASP 6.6.1, at 0 K with no vibrations. rev-vdW-DF2 relaxed the structures, and r²SCAN+rVV10, optB88-vdW and BEEF-vdW are single points on those. The three vdW-DFs use VASP's recommended PAW datasets at 500 eV, and r²SCAN+rVV10 harder ones at 600 eV. The single points have real-space projectors, a dipole correction and on a metal a finer mesh of k-points than the relaxations. Smearing is Gaussian, of 0.15 eV on a metal and otherwise 0.03, and energies are extrapolated to none. At each density, rigid molecules with extended chains were packed from random starts, the learned potential PET-MAD-S with D3 relaxed and varied the best of those, and DFT relaxed the lowest few. The free molecule is the lowest of up to four conformers, with its chain extended. A second search on the potential began from the lowest arrangements of the heads and their protons that it had found with ethyl tails.", "known_errors": "This kind of calculation missed our marks against measured monolayers, each of which was compared at its measured density, or else at the one with the lowest energy per molecule. For 33 layers the change of work function was off by 0.5 to 0.6 eV (69 to 87%, by the functional), mostly too negative, which is about as poor as guessing one value. Only 8 of those were measured from a clean face, and there rev-vdW-DF2 was off by 0.4 eV (56%). The tilts of 22 were off by 23° (109%), mostly too large. The thicknesses of 13 were off by 18%, and the densities of 18 by 19%, both mostly too small. The energies are unchecked. A second, harder search of 55 random layers found a packing over 0.1 eV lower for 3 of them, by up to 0.3 eV (16%). It moved their changes of work function, which depend strongly on the packing, by about 0.14 eV (12%) on average, and by up to 1.6 eV. Finer k-points moved 16 layers' energies by at most 0.02 eV (0.3% on average). The layer is a perfect crystal with at most three molecules in its cell, on a flat face. So small a cell can space the heads unevenly, which overstates a layer's crowding. A real layer has disordered chains, domains and pinholes, and may rebuild the face, as thiolates do on Cu, Ag and Au by binding adatoms. The search started from the stated form of the head, with acidic protons free to move, so another form may be lower. No barrier to forming the layer, or to its falling apart, was calculated. The energies leave out the entropy that a gas loses on binding, and any solvent, so they don't by themselves say which density forms. ", "face": {"name": "bare Cu₂O(111)", "made": "The slab was cut from the bulk crystal, with 4 trilayers, of which the lowest 2 are held. Its back is bare and relaxed. It keeps the lattice constants of r²SCAN+rVV10, and was relaxed again in each layer's own cell.", "reference": "In some cells the clean face takes another form, which in rev-vdW-DF2 lowers its energy by 0.13 eV per nm², and changes its work function by -0.13 eV. The energies and changes of work function all count from that form, whose gain per area and vacuum level are from runs in one such cell.", "caveat": "This is the stoichiometric face, whose singly bonded Cu have sunk sideways, 1.6 Å from their sites, and move easily. A face without them may be more stable, and wasn't tried."}, "molecule": {"formula": "C₁₈H₃₉O₃P", "smiles": "OP(=O)(O)CCCCCCCCCCCCCCCCCC", "R": "octadecyl"}, "equation": "R–PO(OH)₂ → RPO₃H* + H*", "notation": "* marks what is on the face, and a negative energy is downhill from the clean face and the gas. The H* is on one of the face's anions. A tilt is from the face's normal, and the thickness runs from the clean face's highest atom to each molecule's highest, both other than H, and is averaged over the cell's molecules. The change of work function is that of the vacuum level over the face, against that under the slab. It leaves out band bending.", "layers": [{"molecules_per_nm²": 4.84, "area_per_molecule_Å²": 20.7, "molecules_in_the_cell": 3, "k_points": "2×3", "energy_of_the_equation_per_molecule_eV": {"rev-vdW-DF2": -3.37, "r²SCAN+rVV10": -3.58, "optB88-vdW": -4.14, "BEEF-vdW": -2.61}, "energy_per_area_in_rev-vdW-DF2_eV_per_nm²": -16.3, "change_of_work_function_eV": {"rev-vdW-DF2": -1.17, "r²SCAN+rVV10": -1.17, "optB88-vdW": -1.17, "BEEF-vdW": -1.02}, "tilt_of_each_tail_degrees": [32, 32, 33], "thickness_Å": 22.2, "gauche_bonds_within_the_cell's_tails": 0, "each_molecule's_bonds_to_the_face_Å": ["none", "O–Cu 1.87", "O–Cu 1.91"], "packings_relaxed_with_the_potential": 480, "DFT's_other_packings_above_it_eV_per_molecule": [0.02, 0.18], "notes_on_the_results": {"doubts": ["Not every molecule has a bond to the face, going by distances.", "Protons moved as it relaxed. In each cell the molecules have given 2 to the face, where by the equation they give 3. The values are of the relaxed structure.", "One of the face's Cu has moved by 1.0 Å under the layer, and the values include that change of the face."]}}, {"molecules_per_nm²": 3.23, "area_per_molecule_Å²": 31.0, "molecules_in_the_cell": 1, "k_points": "3×3", "energy_of_the_equation_per_molecule_eV": {"rev-vdW-DF2": -3.5, "r²SCAN+rVV10": -3.64, "optB88-vdW": -4.2, "BEEF-vdW": -3.13}, "energy_per_area_in_rev-vdW-DF2_eV_per_nm²": -11.3, "change_of_work_function_eV": {"rev-vdW-DF2": -0.77, "r²SCAN+rVV10": -0.76, "optB88-vdW": -0.77, "BEEF-vdW": -0.64}, "tilt_of_each_tail_degrees": [52], "thickness_Å": 16.7, "gauche_bonds_within_the_cell's_tails": 0, "each_molecule's_bonds_to_the_face_Å": ["O–Cu 1.85"], "packings_relaxed_with_the_potential": 239, "DFT's_other_packings_above_it_eV_per_molecule": [0.05, 0.06], "notes_on_the_results": {"doubts": ["One of the face's Cu has moved by 1.3 Å under the layer, and the values include that change of the face."]}}], "between_the_densities": {"molecules_per_nm²_with_the_lowest_energy_per_molecule": {"rev-vdW-DF2": 3.23, "r²SCAN+rVV10": 3.23, "optB88-vdW": 3.23, "BEEF-vdW": 3.23}, "one_density_is_within_0.05_eV_of_the_lowest_in_every_method": true, "energy_of_each_added_molecule_eV": {"from 3.23 to 4.84 per nm²": {"rev-vdW-DF2": -3.1, "r²SCAN+rVV10": -3.5, "optB88-vdW": -4.0, "BEEF-vdW": -1.6}}, "note": "An added molecule's energy is a small difference between two layers, which magnifies their errors several times."}, "structure_of_one_layer": {"molecules_per_nm²": 3.23, "cell_Å": [[2.991, -5.181, 0.0], [2.991, 5.181, 0.0], [0.0, 0.0, 54.0]], "atoms_Å": ["O 3.50 1.74 1.00 held", "Cu 0.98 -0.50 2.22 held", "Cu 2.12 2.66 1.72 held", "Cu 1.95 -2.58 1.63 held", "Cu 3.38 0.08 1.69 held", "O 3.50 -1.71 2.11 held", "O 2.84 -4.79 3.47 held", "Cu 3.04 -1.50 3.91 held", "Cu 4.33 1.22 4.16 held", "Cu 1.33 1.23 4.21 held", "Cu 2.77 3.87 4.25 held", "O 2.84 2.11 4.84 held", "O 2.76 -1.36 5.78", "Cu 2.81 2.08 6.67", "Cu 1.28 -0.49 6.54", "Cu 4.24 -0.50 6.55", "Cu 2.77 -3.06 6.56", "O 5.76 0.38 7.24", "O 2.76 2.06 8.51", "Cu 2.71 5.42 9.10", "Cu 4.20 -2.25 8.97", "Cu 4.27 2.93 9.10", "Cu 2.75 0.26 8.91", "O 2.77 -1.39 9.80", "O -1.71 1.62 12.23", "P -1.19 0.08 12.10", "O -0.20 0.00 10.93", "O -2.44 -0.78 12.05", "C -0.24 -0.27 13.59", "C 0.88 0.74 13.87", "C 1.71 0.36 15.10", "C 2.74 1.42 15.47", "C 3.60 1.04 16.68", "C 4.67 2.08 17.02", "C 5.51 1.71 18.23", "C 6.58 2.75 18.57", "C 7.42 2.39 19.79", "C 8.50 3.42 20.12", "C 9.33 3.05 21.35", "C 10.40 4.09 21.69", "C 11.24 3.72 22.91", "C 12.31 4.75 23.26", "C 13.14 4.37 24.49", "C 14.21 5.40 24.85", "C 15.04 5.01 26.07", "C 16.10 6.05 26.43", "H -2.95 -1.15 10.83", "H -0.95 -0.32 14.44", "H 0.17 -1.29 13.46", "H 1.55 0.80 12.99", "H 0.45 1.74 14.02", "H 1.03 0.19 15.96", "H 2.22 -0.61 14.91", "H 3.40 1.61 14.60", "H 2.23 2.38 15.67", "H 2.95 0.89 17.56", "H 4.09 0.06 16.50", "H 5.33 2.22 16.14", "H 4.18 3.06 17.19", "H 6.00 0.73 18.06", "H 4.85 1.57 19.11", "H 6.09 3.73 18.74", "H 7.24 2.90 17.70", "H 7.89 1.40 19.63", "H 6.75 2.26 20.67", "H 9.16 3.55 19.25", "H 8.02 4.41 20.29", "H 8.66 2.91 22.22", "H 9.82 2.07 21.18", "H 9.91 5.07 21.87", "H 11.06 4.24 20.82", "H 11.72 2.73 22.74", "H 10.57 3.57 23.78", "H 12.98 4.90 22.40", "H 11.83 5.73 23.43", "H 12.46 4.23 25.36", "H 13.62 3.39 24.32", "H 13.72 6.38 25.04", "H 14.87 5.56 23.98", "H 14.37 4.85 26.93", "H 15.53 4.03 25.88", "H 16.80 6.22 25.59", "H 15.64 7.02 26.66", "H 16.70 5.74 27.30", "H 4.99 2.28 12.14"]}, "run_times": ["rev-vdW-DF2 relaxation of a molecule in VASP, with the learned potential PET-MAD-S choosing the steps, 3 runs (61 atoms): 573 to 789 s each on 32 vCPUs (AMD EPYC).", "single points of a molecule in VASP, in rev-vdW-DF2, optB88-vdW, BEEF-vdW (61 atoms): 480 s on 32 vCPUs (AMD EPYC).", "single points of a molecule in VASP, in r²SCAN+rVV10 (61 atoms): 666 s on 32 vCPUs (Intel Xeon).", "search over packings with the learned potential PET-MAD-S and D3, 11 runs (87 to 231 atoms): 1,292 to 5,188 s each on 32 vCPUs (AMD EPYC, Intel Xeon).", "rev-vdW-DF2 relaxation in VASP, with the learned potential PET-MAD-S choosing the steps, 7 runs (85 to 231 atoms): 385 to 27,245 s each on 32 vCPUs (AMD EPYC).", "rev-vdW-DF2 relaxation in VASP, with the learned potential PET-MAD-S choosing the steps, 4 runs (24 to 48 atoms): 1,265 to 7,505 s each on 16 vCPUs (AMD EPYC).", "single points in VASP, in rev-vdW-DF2, optB88-vdW, BEEF-vdW, 2 runs (85 to 231 atoms): 641 to 3,557 s each on 32 vCPUs (AMD EPYC, Intel Xeon).", "single points in VASP, in r²SCAN+rVV10, 4 runs (24 to 231 atoms): 320 to 2,262 s each on 32 vCPUs (AMD EPYC).", "single points in VASP, in rev-vdW-DF2, with spin, 2 runs (85 to 231 atoms): 743 to 2,880 s each on 32 vCPUs (AMD EPYC, Intel Xeon).", "single points in VASP, in rev-vdW-DF2, optB88-vdW, BEEF-vdW, 2 runs (24 to 48 atoms): 1,182 to 1,800 s each on 16 vCPUs (AMD EPYC, Intel Xeon).", "search over packings with the learned potential PET-MAD-S and D3, 11 runs (37 to 85 atoms): 210 to 598 s each on 16 vCPUs (AMD EPYC, Intel Xeon)."]}